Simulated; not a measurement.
{"material": "amorphous Si₇₅Sr₁₉Ti₆ oxide", "family": "silicate, aluminate and oxynitride glasses", "design": {"Al": 0, "Mg": 0, "Sr": 19, "La": 0, "Y": 0, "Sc": 0, "Ta": 0, "Ti": 6, "nitrogen": 0}, "nominal_atomic_percent": {"Si": 26.69, "Sr": 6.76, "Ti": 2.13, "O": 64.41}, "method": "One small cell of this glass, which a learned potential quenched from the melt. r²SCAN in the DFT code relaxed the atoms without spin, in a cell whose volume the potential had set, and HSE06 was run on the result. A gap lies between a cell's highest filled and lowest empty levels at Γ, so tail and defect states count. The formation energy is from the elements' crystals and O₂ and N₂ molecules, with no correction. The quench is many orders of magnitude faster than any real melt's, and the glass has no hydrogen or pores, so a deposited film may be denser or lighter. This composition may crystallise or unmix when it is really melted.", "check_against_measurements": "None of these values has been checked against measurements.", "atoms_in_the_cell": {"O": 52, "Si": 21, "Sr": 6, "Ti": 2}, "shows_crystalline_order": false, "formation_energy_ev_per_atom": -3.025, "r2scan_gap_ev": 2.982, "hse06_gap_ev": 4.297, "relaxation": {"converged": true, "steps": 5, "energy_change_ev": -0.096, "largest_force_left_ev_per_angstrom": 0.065}, "structure_from_the_learned_potential": {"cubic_cell_side_angstrom": 10.709, "positions_angstrom": {"O": [[4.267, 1.228, 6.509], [8.148, 9.068, 3.48], [7.291, 5.446, 5.943], [6.928, 10.361, 5.338], [4.454, 9.3, 6.832], [4.829, 4.049, 1.913], [8.905, 8.074, 8.981], [2.681, 7.657, 7.832], [1.787, 5.334, 5.692], [6.399, 8.176, 9.991], [4.295, 0.25, 8.996], [9.298, 4.367, 9.463], [4.898, 8.171, 1.483], [0.481, 3.243, 0.038], [7.322, 5.912, 9.147], [5.369, 9.663, 3.501], [8.517, 10.036, 0.961], [0.006, 4.542, 3.189], [10.155, 8.129, 2.131], [2.881, 5.641, 3.185], [6.946, 7.773, 7.387], [2.889, 0.314, 3.458], [5.878, 5.956, 0.686], [9.308, 1.746, 9.503], [2.338, 9.481, 9.864], [1.144, 6.99, 9.772], [2.425, 1.502, 10.377], [7.432, 4.371, 2.288], [8.239, 1.657, 6.382], [4.029, 10.609, 0.88], [6.69, 1.813, 2.196], [6.784, 3.715, 10.521], [3.505, 3.215, 4.081], [9.59, 3.841, 5.403], [0.492, 10.058, 3.648], [0.89, 7.246, 3.954], [6.55, 7.663, 4.846], [9.106, 2.443, 3.196], [0.556, 3.264, 8.104], [0.723, 2.007, 4.315], [7.64, 7.568, 1.518], [8.922, 9.914, 7.061], [2.392, 3.567, 1.588], [2.194, 8.609, 2.204], [7.268, 3.586, 7.901], [6.474, 0.17, 7.774], [9.78, 7.371, 6.56], [4.85, 6.611, 6.659], [1.012, 1.285, 1.848], [6.92, 3.076, 4.544], [0.463, 9.016, 8.127], [3.097, 7.622, 5.146]], "Si": [[1.654, 8.286, 8.987], [0.784, 8.591, 2.994], [6.177, 7.523, 0.78], [6.415, 6.769, 6.222], [2.194, 6.365, 4.544], [8.635, 8.827, 1.915], [7.546, 2.865, 3.02], [9.687, 8.588, 7.607], [7.668, 4.349, 9.251], [6.213, 4.482, 1.189], [3.756, 7.839, 6.632], [7.402, 7.489, 8.902], [10.286, 3.238, 3.997], [1.613, 2.351, 0.793], [10.281, 2.973, 9.351], [7.711, 0.181, 6.681], [3.229, 0.085, 10.186], [1.329, 0.745, 3.355], [6.722, 9.175, 4.254], [4.83, 0.079, 7.462], [3.437, 4.108, 2.776]], "Sr": [[2.312, 2.853, 6.205], [0.418, 5.661, 7.701], [5.06, 1.368, 4.165], [0.779, 5.654, 1.142], [9.182, 6.361, 4.401], [7.333, 0.932, 10.546]], "Ti": [[7.863, 3.461, 6.116], [3.869, 9.476, 2.294]]}}, "structure_relaxed_by_dft": {"cubic_cell_side_angstrom": 10.709, "positions_angstrom": {"O": [[4.27, 1.226, 6.542], [8.116, 9.098, 3.485], [7.287, 5.455, 5.949], [6.891, 10.363, 5.344], [4.441, 9.294, 6.847], [4.842, 4.042, 1.921], [8.912, 8.094, 8.966], [2.668, 7.654, 7.833], [1.78, 5.329, 5.675], [6.418, 8.167, 10.001], [4.288, 0.236, 9.015], [9.334, 4.378, 9.424], [4.91, 8.173, 1.478], [0.501, 3.253, 0.019], [7.351, 5.923, 9.141], [5.342, 9.664, 3.505], [8.571, 10.054, 0.97], [10.702, 4.539, 3.192], [10.138, 8.132, 2.165], [2.878, 5.631, 3.177], [6.946, 7.781, 7.385], [2.871, 0.307, 3.449], [5.898, 5.952, 0.695], [9.347, 1.75, 9.454], [2.318, 9.477, 9.869], [1.151, 6.986, 9.795], [2.426, 1.497, 10.37], [7.437, 4.346, 2.297], [8.184, 1.655, 6.386], [3.994, 10.59, 0.901], [6.679, 1.797, 2.203], [6.828, 3.729, 10.529], [3.497, 3.214, 4.08], [9.56, 3.821, 5.39], [0.474, 10.072, 3.633], [0.901, 7.25, 3.947], [6.527, 7.671, 4.859], [9.094, 2.425, 3.188], [0.611, 3.274, 8.089], [0.729, 2.021, 4.3], [7.642, 7.588, 1.542], [8.927, 9.925, 7.045], [2.403, 3.555, 1.586], [2.174, 8.63, 2.178], [7.278, 3.593, 7.901], [6.473, 0.135, 7.791], [9.781, 7.389, 6.535], [4.843, 6.602, 6.664], [1.0, 1.295, 1.832], [6.905, 3.079, 4.543], [0.468, 8.998, 8.116], [3.099, 7.617, 5.148]], "Si": [[1.643, 8.28, 8.993], [0.779, 8.603, 3.0], [6.2, 7.519, 0.779], [6.407, 6.769, 6.232], [2.203, 6.36, 4.539], [8.628, 8.856, 1.937], [7.533, 2.841, 3.023], [9.69, 8.598, 7.588], [7.697, 4.36, 9.244], [6.231, 4.475, 1.197], [3.753, 7.834, 6.641], [7.415, 7.504, 8.898], [10.269, 3.222, 3.976], [1.612, 2.354, 0.782], [10.31, 2.977, 9.314], [7.686, 0.163, 6.682], [3.212, 0.072, 10.194], [1.322, 0.755, 3.335], [6.691, 9.177, 4.261], [4.829, 0.068, 7.482], [3.442, 4.097, 2.777]], "Sr": [[2.323, 2.865, 6.238], [0.421, 5.68, 7.71], [5.036, 1.359, 4.178], [0.802, 5.652, 1.148], [9.161, 6.358, 4.409], [7.413, 0.968, 10.558]], "Ti": [[7.855, 3.439, 6.109], [3.864, 9.45, 2.292]]}}, "run_times": ["a learned potential's quench at 7 K/ps in LAMMPS, 4 melts to a run, 4 runs (399 to 402 atoms): 3,385 to 3,914 s each on 4 vCPUs (AMD EPYC).", "a learned potential's quench of 6 small cells in LAMMPS (79 atoms): 264 s on 4 vCPUs (AMD EPYC).", "r²SCAN relaxation, 6 runs (79 to 81 atoms): 48 to 119 s each on 16 vCPUs (Intel Xeon).", "r²SCAN single point, 6 runs (79 to 81 atoms): 8 to 14 s each on 16 vCPUs (Intel Xeon).", "HSE06 single point, 6 runs (79 to 81 atoms): 15 to 27 s each on 16 vCPUs (Intel Xeon)."]}